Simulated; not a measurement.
{"title": "Diffusion of Sn through ZrN, as an interstitial", "series": ["Guests in ZrN, between the sites", "Sn in conducting nitrides, between the sites"], "method": "Plane-wave PAW DFT in our DFT code, in a neutral periodic cell of the ideal crystal, of fixed size, at 0 K, with no zero-point energy or spin–orbit coupling. The learned potential PET-OMat-S 1.0 proposed starting structures, and gives none of the values. r²SCAN relaxed them with quicker settings: a 2×2×2 k-mesh, a smearing of 0.2 eV, coarser grids, larger cores for a host's late metals, and plane waves that fade out around 390 eV. r²SCAN's energies are single points at those structures, on a 6×6×6 mesh (interpolated from a coarser one) with that cutoff at 510 eV and a search for lower electronic and magnetic states, and are extrapolated from a smearing of 0.1 eV to none. PBEsol, RPBE and optB86b-vdW gave single points on the coarse mesh, with spin only where r²SCAN has moments and with those structures stretched to each one's own lattice, and take r²SCAN's correction for the mesh.", "search": "The potential found 10 forms and tried 68 paths between them. r²SCAN then made 18 relaxations, screened the saddles that could matter by single points, and made 9 climbing-image elastic bands, from bent starts. No saddle's vibrations were calculated. The search lets the guest push out a host atom that stays near, but adds no other defect to the ideal crystal. This is diffusion through the perfect lattice, while in a real film grain boundaries are often much faster.", "definitions": "The migration barrier is the highest saddle of the lowest path found on which the guest can travel without end, over the defect's lowest form. The highest saddle over the guest's own element is the solution energy plus the barrier. The guest comes from white (β) Sn. A relaxation volume is by how much the defect would swell a free crystal, and directions are on the conventional cell's three axes.", "known_errors": "Interstitials' barriers in compounds haven't been checked against measurements. In tests, a final mesh 1.6 times as dense moved 9 barriers by 0.01 eV on average (0.4% of their size, and 0.03 eV at most), and 21 vacancies' formation energies by 0.03 eV on average (1.4% of their size, and 0.13 eV at most). Cells of twice the size moved 14 barriers by 0.09 eV on average (3.0% of their size, and 0.39 eV at most), and 12 vacancies' formation energies by 0.07 eV on average (2.3% of their size, and 0.29 eV at most). VASP in our DFT code's place moved 7 barriers by 0.01 eV on average (0.3% of their size, and 0.02 eV at most), and 4 vacancies' formation energies by 0.01 eV on average (0.3% of their size, and 0.02 eV at most). The search can miss a lower path or form. Of 53 routes that a test searched again, twice as hard and with other potentials, 4 ended with a saddle or a resting form over 0.1 eV lower, and 2 with one that much higher, by up to 23% of the barrier. ", "host": {"name": "ZrN", "structure": "rock salt", "space_group": "Fm-3m (225)", "r²SCAN lattice constants, Å": [4.586, 4.586, 4.586], "r²SCAN bulk modulus, GPa": 262, "supercell": "128 sites, at least 12.97 Å from their images", "formation energy, eV per atom": {"r²SCAN": -1.94, "PBEsol": -1.94, "RPBE": -1.54, "optB86b-vdW": -1.95}, "r²SCAN mean Bader charges, e": {"Zr": 1.98, "N": -1.98}, "r²SCAN chemical potentials, in eV from the pure elements'": {"Zr-rich (where N vacancies cost nothing)": {"Zr": -0.4, "N": -3.48}, "N-rich (where Zr vacancies cost nothing)": {"Zr": -2.62, "N": -1.26}}}, "values": {"migration barrier, eV": {"r²SCAN": 3.0, "PBEsol": 3.01, "RPBE": 2.75, "optB86b-vdW": 2.94}, "solution energy, eV": {"r²SCAN": 12.28, "PBEsol": 12.31, "RPBE": 11.83, "optB86b-vdW": 12.17}, "highest saddle over the guest's own element, eV": {"r²SCAN": 15.28, "PBEsol": 15.33, "RPBE": 14.57, "optB86b-vdW": 15.11}, "directions": "That barrier is for travel in all three dimensions.", "with the guest never resting on a host atom's site": {"lowest such form over the lowest of all, eV": {"r²SCAN": 2.6, "PBEsol": 2.64, "RPBE": 2.4, "optB86b-vdW": 2.57}, "migration barrier from that form, eV": {"r²SCAN": 0.41, "PBEsol": 0.39, "RPBE": 0.36, "optB86b-vdW": 0.39}}, "agreement": "r²SCAN, PBEsol, RPBE and optB86b-vdW put the migration barrier from 2.75 to 3.01 eV, a spread of 9% of r²SCAN's value."}, "rates": {"about": "Each is log₁₀ of a rate in s⁻¹, as ν exp(−E/kT) with that functional's energy. ν is 7.2 THz, the frequency in a sine-shaped well of the limiting hop's r²SCAN height, length and mass. That leaves out the entropy and the number of equivalent hops, which can add two or more decades, and an error of 0.1 eV is 0.75 decades at 400 °C.", "one interstitial's passages over the highest saddle": {"100 °C": {"r²SCAN": -27.7, "PBEsol": -27.8, "RPBE": -24.2, "optB86b-vdW": -26.9}, "400 °C": {"r²SCAN": -9.6, "PBEsol": -9.7, "RPBE": -7.7, "optB86b-vdW": -9.2}, "800 °C": {"r²SCAN": -1.2, "PBEsol": -1.3, "RPBE": -0.0, "optB86b-vdW": -1.0}}}, "the lowest form, in r²SCAN": {"form": "The guest is on a site of N, 0.2 Å from its centre. An atom of N lies off the sites, 2.02 Å from the guest.", "guest's nearest atoms' distances, Å": {"N": [2.02], "Zr": [2.52, 2.52, 2.53]}, "guest's Bader charge, e": -0.66, "guest's Bader volume, Å³": 19.6, "guest's moment, μB": 0.0, "relaxation volume, Å³": 32.3, "atoms around the guest (x y z from it, Å)": "N 1.17 1.17 -1.16; Zr 0.18 -2.51 -0.17; Zr -2.51 0.18 -0.17; Zr 0.17 0.17 2.51; Zr 0.11 0.11 -2.63; Zr 2.63 0.12 -0.09; Zr 0.12 2.63 -0.09; N -2.21 -2.21 -0.12; N -2.21 0.13 2.21; N 0.13 -2.21 2.21; N 0.13 -2.21 -2.47; N -2.21 0.13 -2.47; N -2.21 2.48 -0.12; N 2.48 -2.21 -0.12; N 0.13 2.47 2.22; N 2.47 0.13 2.22"}, "the highest saddle, in r²SCAN": {"on a hop in which": "the guest moves 1.43 Å and an atom of N moves 1.39 Å", "guest's nearest atoms' distances, Å": {"N": [2.06, 2.29], "Zr": [2.42, 2.42, 2.67]}, "guest's Bader charge, e": 0.07, "guest's Bader volume, Å³": 16.6, "guest's moment, μB": 0.0, "relaxation volume, Å³": 35.7, "atoms around the guest (x y z from it, Å)": "N 0.21 1.45 1.45; N 0.07 -1.62 -1.62; Zr 0.12 -1.99 1.37; Zr 0.12 1.37 -1.99; Zr -2.30 0.95 0.95; Zr 2.41 0.92 0.92; N -2.25 -1.55 0.97; N -2.25 0.97 -1.55; Zr -2.20 -1.40 -1.40; N 2.40 0.98 -1.53; N 2.40 -1.53 0.98; Zr 2.33 -1.38 -1.38; Zr 0.08 3.34 0.81; Zr 0.08 0.81 3.34"}, "path": {"about": "Energies here are r²SCAN's with the quicker settings, over form A, which is the lowest with the final ones. These hops can be repeated without end, and each round advances the guest by 1.62 Å along [1 -1 0] on average.", "forms": {"A": {"energy, eV": 0.0, "form": "The guest is on a site of N, 0.2 Å from its centre. An atom of N lies off the sites, 2.02 Å from the guest."}, "B": {"energy, eV": 2.95, "form": "The guest lies off the sites, 1.61 Å from the nearest. Empty or shared sites: Zr (1.6 Å from the guest), Zr (1.6 Å from the guest). An atom of Zr (2.4 Å from the guest) lies off the sites, 2.06 Å from an atom of N. An atom of Zr (2.4 Å from the guest) lies off the sites, 2.06 Å from an atom of N."}}, "hops": [{"from": "A", "to": "B", "in which": "the guest moves 1.43 Å and an atom of N moves 1.39 Å", "top, eV": 3.0}, {"from": "B", "to": "A", "in which": "the guest moves 1.43 Å and an atom of N moves 1.39 Å", "top, eV": 3.0}]}, "run_times": ["r²SCAN relaxation of the perfect supercell, in our DFT code (128 atoms): 57 s on 16 vCPUs (AMD EPYC).", "r²SCAN single points at the full cutoff, on the fine mesh with a search for lower electronic states, and on the coarse mesh, in our DFT code, 5 runs (128 to 129 atoms): 799 to 2,006 s each on 16 vCPUs (AMD EPYC, Intel Xeon).", "single points in PBEsol, RPBE, optB86b-vdW, in our DFT code, 2 runs (128 to 129 atoms): 121 to 840 s each on 8 vCPUs (AMD EPYC, Intel Xeon).", "relaxations of a reference crystal or molecule in each functional, in our DFT code, 8 runs (2 to 4 atoms): 6 to 29 s each on 8 vCPUs (AMD EPYC).", "a search for forms and paths with the learned potential PET-OMat-S 1.0, which only proposes structures (129 atoms): 1,193 s on 8 vCPUs (Intel Xeon).", "a stretch of the search for the lowest path, which is many r²SCAN relaxations and elastic bands, in our DFT code, 3 runs (129 atoms): 2,346 to 2,812 s each on 16 vCPUs (Intel Xeon)."]}